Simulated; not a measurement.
{"material": "Fm-3m NaBr(100) on P-3m1 Sm₂O₂S(01-11)", "family": "junctions of semiconductors and insulators", "design": {"substrate": "Sm2O2S", "film": "NaBr", "fit": 1}, "method": "One abrupt interface between two stoichiometric slabs in vacuum, at 0 K, with the film strained to the substrate. Indices are on the axes of each space group's standard setting. Each crystal was relaxed beforehand in r²SCAN+rVV10 in VASP. The learned potential PET-MAD ranked its faces and endings, and with D3 chose the arrangement, and but for magnetic metals and some other magnets set the film's thinning and inner displacements and each slab's far face, which DFT holds as they are. r²SCAN+rVV10 in our DFT code (PAW, 480 eV, dipole correction) relaxed up to 6 Å on each side of the interface, and the same atoms of each slab alone, for up to three pairs of endings. The values are those of the pair with the highest work of separation less the cost of its two cuts, which is the potential's less what the bare slabs gain in DFT. Band edges are those of the unstrained bulk crystals in HSE06, plus any spin–orbit shift from r²SCAN in VASP, lined up by the atoms' potentials in each slab's middle, and followed to the interface along any field there.", "check_against_measurements": {"summary": "The valence offsets were compared with published measurements on 103 pairs, whatever face was measured, and the conduction offsets on 40, many of them derived from measured gaps. They were 0.91 and 0.93 eV off (root mean square). Half of the valence offsets were within 0.38 eV, but 19 missed by over 1 eV, and the worst by 3.9 eV. Sorted afterwards, those with a face that is said to be made neutral by a partly filled plane, or with a warning of a field, did no better than predicting no change, and those with a gap of over 6 eV were about 1.2 eV off. The work and the dipole are unchecked. About a fifth of the library was added after this comparison: most of its magnets, ordered alloys and semimetals, every crystal of over 24 atoms, and those with Pr, Nd or a noble gas.", "properties": {"valence offset": {"bar": "missed, with a mean error in a change of 0.92 eV, against a bar of 0.35 and 1.76 for predicting no change", "least_change_taken_as_resolved": "0.95 eV"}, "conduction offset": {"bar": "missed, with a mean error in a change of 0.70 eV, against a bar of 0.35 and 1.42 for predicting no change", "least_change_taken_as_resolved": "0.95 eV"}}}, "known_limit": "Where our DFT code holds a lanthanide's 4f shell in the core, it uses pslibrary's PAW files with an added f projector. That projector was set by agreement with VASP, so a repeat in VASP isn't wholly independent. Our DFT code often warns that a k-mesh, which is shifted off Γ, lacks the crystal's symmetry. For 107 bulk crystals with that warning, the HSE06 gaps were within 0.1 eV of VASP's. Its effect on the slabs is untested.", "warnings": ["The 4f electrons of Sm are held in the core, as for a trivalent atom, by pslibrary's PAW files with an added f projector that was set by agreement with VASP.", "Nothing tests how far the two crystals would react in time, or whether this interface could be grown. Other faces, endings or oxygen contents can give very different values."], "substrate": {"formula": "Sm2O2S", "space_group": "P-3m1", "lattice_lengths_A": [3.892, 3.892, 6.72], "face": "(01-11)", "cells_in_the_ending": 1, "outer_planes_before_relaxing": "O, SmS at 0.8 Å, Sm at 1.0 Å, O at 1.8 Å", "on_the_relaxed_bare_face": "each element's outermost atom lies at a depth of 0.0 Å for O, 0.6 Å for Sm and 0.6 Å for S", "hse06_gap_eV": 3.93, "r2scan_rvv10_gap_without_spin_orbit_coupling_eV": 3.23, "spin_orbit_coupling_included": true, "bare_ionisation_energy_eV": 5.82, "bare_electron_affinity_eV": 1.89}, "film": {"formula": "NaBr", "space_group": "Fm-3m", "lattice_lengths_A": [5.89, 5.89, 5.89], "face": "(100)", "cells_in_the_ending": 1, "outer_planes_before_relaxing": "NaBr, NaBr at 2.9 Å", "on_the_relaxed_bare_face": "each element's outermost atom lies at a depth of 0.0 Å for Br and 0.1 Å for Na", "note": "The lattice lengths are the unstrained crystal's, and the bare levels the strained film's.", "hse06_gap_eV": 5.34, "r2scan_rvv10_gap_without_spin_orbit_coupling_eV": 5.01, "spin_orbit_coupling_included": true, "bare_ionisation_energy_eV": 6.86, "bare_electron_affinity_eV": 1.53}, "fit": "8 cells of NaBr(100) on 5 of Sm₂O₂S(01-11), with [01-3] along [10-1-1], in 146.3 Å² and 262 atoms; the film is strained by +4.5% and +0.9% in the plane and −0.8% along its normal", "values": {"valence_offset_eV": -1.19, "conduction_offset_eV": 0.22, "work_of_separation_J_per_m2": 0.33, "shortest_distance_across_A": 2.34, "interface_dipole_eV": -0.14, "alignment": "straddling (type I), with the lower conduction edge in Sm₂O₂S and the higher valence edge in Sm₂O₂S"}, "standard_errors": {}, "definitions": {"valence_offset_eV": "The film's valence edge less the substrate's.", "conduction_offset_eV": "The film's conduction edge less the substrate's.", "work_of_separation_J_per_m2": "The energy to part the interface into two relaxed slabs, with the film still strained.", "shortest_distance_across_A": "The shortest distance between an atom of the substrate and one of the film.", "interface_dipole_eV": "How far joining raises the film's levels against the substrate's, from where a common vacuum level puts them."}, "search": ["the learned potential PET-MAD, with D3's dispersion, relaxed 32 placings, and has a work of separation of 0.41 J/m² for this one", "Sm₂O₂S ends, before relaxing and in one cell of its face, in O, SmS at 0.8 Å, Sm at 1.0 Å, O at 1.8 Å", "NaBr ends, before relaxing and in one cell of its face, in NaBr, NaBr at 2.9 Å", "the potential has no spin, and was given Y in place of Sm"], "other_endings": [], "bonding": "shortest distance across 2.34 Å (Na–O, the film's atom first); contacts within 1.17 times their covalent radii and 0.7 Å of both atoms' shortest: Na–O 2.1 per nm² at 2.34–2.46 Å, Na–S 1.4 per nm² at 2.92–3.02 Å, Br–Sm 3.4 per nm² at 3.15–3.43 Å, Na–Sm 2.1 per nm² at 3.62–3.92 Å", "structure": {"cell_A": [[5.838, 7.518, 0.0], [-13.622, 7.518, 0.0], [0.0, 0.0, 50.4]], "symbols": "O Sm S Sm O O Sm S Sm O O Sm S Sm O O Sm S Sm O O Sm S Sm O O Sm S Sm O O Sm S Sm O O Sm S Sm O O Sm S Sm O O Sm S Sm O O Sm S Sm O O Sm S Sm O O Sm S Sm O O Sm S Sm O O Sm S Sm O O Sm S Sm O O Sm S Sm O O Sm S Sm O O Sm S Sm O O Sm S Sm O O Sm S Sm O O Sm S Sm O O Sm S Sm O O Sm S Sm O O Sm S Sm O O Sm S Sm O O Sm S Sm O O Sm S Sm O O Sm S Sm O O Sm S Sm O Na Br Na Br Na Br Na Br Na Br Na Br Na Br Na Br Na Br Na Br Na Br Na Br Na Br Na Br Na Br Na Br Na Br Na Br Na Br Na Br Na Br Na Br Na Br Na Br Na Br Na Br Na Br Na Br Na Br Na Br Na Br Na Br Na Br Na Br Na Br Na Br Na Br Na Br Na Br Na Br Na Br Na Br Na Br Na Br Na Br Na Br Na Br Na Br Na Br Na Br Na Br Na Br Na Br Na Br Na Br Na Br", "substrate_atoms": 150, "positions_from_the_learned_potential_A": [[-5.84, 10.79, 7.19], [-7.79, 9.81, 7.73], [-5.84, 7.44, 7.73], [-5.84, 12.8, 8.12], [-7.78, 11.84, 8.79], [-7.78, 9.25, 9.88], [-5.84, 8.23, 10.53], [-5.84, 13.53, 10.77], [-7.78, 11.3, 10.93], [-5.84, 10.31, 11.59], [-5.84, 7.77, 12.74], [-11.68, 6.73, 13.47], [-7.78, 12.05, 13.63], [-5.84, 9.86, 13.79], [-7.78, 8.82, 14.52], [-5.84, 13.78, 15.75], [-7.78, 12.73, 16.49], [-5.84, 10.54, 16.64], [-7.78, 8.35, 16.8], [-7.78, 14.82, 17.53], [-7.79, 12.29, 18.7], [-5.86, 11.29, 19.35], [-7.8, 9.08, 19.54], [-7.79, 14.37, 19.75], [-5.83, 13.36, 20.38], [-5.87, 10.76, 21.51], [-7.77, 9.89, 22.3], [-9.67, 7.58, 22.57], [-5.74, 12.82, 22.53], [-7.72, 12.03, 23.12], [-1.95, 10.79, 7.19], [-3.89, 9.81, 7.73], [-1.94, 7.44, 7.73], [-7.78, 5.28, 8.12], [-3.89, 11.84, 8.79], [-3.89, 9.25, 9.88], [-1.95, 8.23, 10.53], [-7.79, 6.01, 10.77], [-3.89, 11.3, 10.93], [-1.94, 10.31, 11.59], [-1.95, 7.77, 12.74], [-7.78, 6.73, 13.47], [-3.89, 12.05, 13.63], [-1.95, 9.86, 13.79], [-3.89, 8.82, 14.52], [-7.78, 6.26, 15.75], [-3.89, 12.73, 16.49], [-1.95, 10.54, 16.64], [-3.89, 8.35, 16.8], [-9.73, 7.3, 17.53], [-3.9, 12.28, 18.68], [-1.94, 11.28, 19.3], [-3.9, 9.08, 19.48], [-9.72, 6.86, 19.72], [-7.77, 5.83, 20.33], [-1.88, 10.72, 21.42], [-3.85, 9.77, 22.08], [-5.81, 7.65, 22.43], [-7.77, 5.28, 22.46], [-3.81, 11.8, 22.86], [-3.89, 3.27, 7.19], [-0.0, 9.81, 7.73], [1.95, 7.44, 7.73], [-3.89, 5.28, 8.12], [-5.84, 4.32, 8.79], [0.0, 9.25, 9.88], [1.95, 8.23, 10.53], [-3.89, 6.01, 10.77], [-5.84, 3.78, 10.93], [-3.89, 2.79, 11.59], [1.95, 7.77, 12.74], [-3.89, 6.73, 13.47], [-5.84, 4.53, 13.63], [-3.89, 2.34, 13.79], [0.0, 8.82, 14.52], [-3.89, 6.26, 15.75], [-5.84, 5.21, 16.49], [-3.89, 3.02, 16.64], [-0.0, 8.35, 16.8], [-5.84, 7.3, 17.53], [-5.84, 4.75, 18.66], [-3.91, 3.76, 19.33], [0.0, 9.04, 19.5], [-5.84, 6.86, 19.72], [-3.91, 5.81, 20.36], [-3.98, 3.23, 21.48], [-0.03, 9.77, 22.17], [-1.98, 7.55, 22.48], [-3.95, 5.25, 22.52], [-5.92, 4.27, 23.17], [-9.73, 10.79, 7.19], [-11.68, 9.81, 7.73], [-9.73, 7.44, 7.73], [3.89, 5.28, 8.12], [1.95, 4.32, 8.79], [-11.67, 9.25, 9.88], [-9.73, 8.23, 10.53], [3.89, 6.01, 10.77], [1.95, 3.78, 10.93], [-9.73, 10.31, 11.59], [-9.73, 7.77, 12.74], [3.89, 6.73, 13.47], [1.95, 4.53, 13.63], [-9.73, 9.86, 13.79], [-11.68, 8.82, 14.52], [3.89, 6.26, 15.75], [1.95, 5.21, 16.49], [-9.73, 10.54, 16.64], [-11.68, 8.35, 16.8], [1.95, 7.3, 17.53], [1.96, 4.76, 18.69], [-9.72, 11.28, 19.39], [-11.66, 9.07, 19.55], [1.93, 6.83, 19.73], [3.88, 5.84, 20.4], [-9.69, 10.78, 21.57], [-11.66, 9.8, 22.29], [-0.07, 0.17, 22.48], [3.91, 5.37, 22.59], [2.01, 4.3, 23.2], [-0.0, 3.27, 7.19], [-1.95, 2.3, 7.73], [-7.78, 14.96, 7.73], [-0.0, 5.28, 8.12], [-1.95, 4.32, 8.79], [-1.94, 1.73, 9.88], [-0.0, 0.71, 10.53], [-0.0, 6.01, 10.77], [-1.94, 3.78, 10.93], [0.0, 2.79, 11.59], [-0.0, 0.25, 12.74], [0.0, 6.73, 13.47], [-1.95, 4.53, 13.63], [-0.0, 2.34, 13.79], [-1.95, 1.3, 14.52], [-0.0, 6.26, 15.75], [-1.95, 5.21, 16.49], [-0.0, 3.02, 16.64], [3.89, 8.35, 16.8], [-1.95, 7.3, 17.53], [-1.94, 4.75, 18.69], [0.02, 3.76, 19.37], [-1.96, 1.57, 19.51], [-1.94, 6.81, 19.74], [0.01, 5.8, 20.39], [0.05, 3.24, 21.54], [-1.99, 2.3, 22.13], [1.87, 7.62, 22.55], [-0.01, 5.25, 22.59], [-1.99, 4.33, 22.94], [-5.03, 9.6, 43.09], [-4.06, 12.42, 43.21], [-4.05, 12.42, 40.25], [-5.04, 9.6, 40.22], [-5.04, 9.6, 37.31], [-4.06, 12.42, 37.31], [-4.06, 12.42, 34.39], [-5.04, 9.6, 34.39], [-5.04, 9.6, 31.47], [-4.06, 12.42, 31.47], [-4.13, 12.41, 28.58], [-5.06, 9.6, 28.62], [-5.06, 9.51, 25.81], [-4.67, 12.45, 25.72], [-6.97, 13.36, 43.09], [-11.84, 8.66, 43.21], [-11.83, 8.67, 40.25], [-6.98, 13.36, 40.22], [-6.98, 13.36, 37.31], [-11.85, 8.66, 37.31], [-11.85, 8.66, 34.39], [-6.98, 13.36, 34.39], [-6.98, 13.36, 31.47], [-11.85, 8.66, 31.47], [-11.85, 8.59, 28.53], [-7.12, 13.31, 28.51], [-7.43, 12.76, 25.54], [-11.93, 8.87, 25.44], [-8.92, 7.72, 43.09], [-7.95, 10.54, 43.21], [-7.94, 10.55, 40.25], [-8.93, 7.72, 40.22], [-8.93, 7.72, 37.31], [-7.96, 10.54, 37.31], [-7.96, 10.54, 34.39], [-8.93, 7.72, 34.39], [-8.93, 7.72, 31.47], [-7.96, 10.54, 31.47], [-8.0, 10.44, 28.57], [-8.98, 7.66, 28.48], [-9.38, 7.52, 25.49], [-7.96, 9.93, 25.44], [0.81, 7.72, 43.09], [-4.06, 3.02, 43.21], [-4.05, 3.03, 40.25], [0.8, 7.72, 40.22], [0.8, 7.72, 37.31], [-4.06, 3.02, 37.31], [-4.06, 3.02, 34.39], [0.8, 7.72, 34.39], [0.8, 7.72, 31.47], [-4.06, 3.02, 31.47], [-3.98, 3.07, 28.54], [0.85, 7.77, 28.45], [1.09, 7.73, 25.45], [-3.68, 2.87, 25.44], [-1.14, 2.08, 43.09], [-0.17, 4.9, 43.21], [-0.16, 4.91, 40.25], [-1.14, 2.08, 40.22], [-1.14, 2.08, 37.31], [-0.17, 4.9, 37.31], [-0.17, 4.9, 34.39], [-1.14, 2.08, 34.39], [-1.14, 2.08, 31.47], [-0.17, 4.9, 31.47], [-0.12, 4.94, 28.61], [-1.11, 2.07, 28.57], [-1.04, 1.89, 25.78], [-0.21, 5.13, 25.66], [2.76, 3.96, 43.09], [3.73, 6.78, 43.21], [3.74, 6.79, 40.25], [2.75, 3.96, 40.22], [2.75, 3.96, 37.31], [3.72, 6.78, 37.31], [3.72, 6.78, 34.39], [2.75, 3.96, 34.39], [2.75, 3.96, 31.47], [3.72, 6.78, 31.47], [3.7, 6.73, 28.6], [2.74, 3.91, 28.49], [2.43, 4.02, 25.55], [3.75, 6.55, 25.6], [-6.97, 3.96, 43.09], [-6.0, 6.78, 43.21], [-5.99, 6.79, 40.25], [-6.98, 3.96, 40.22], [-6.98, 3.96, 37.31], [-6.01, 6.78, 37.31], [-6.01, 6.78, 34.39], [-6.98, 3.96, 34.39], [-6.98, 3.96, 31.47], [-6.01, 6.78, 31.47], [-5.98, 6.78, 28.61], [-6.9, 4.01, 28.52], [-6.3, 4.01, 25.56], [-5.55, 6.68, 25.8], [-3.08, 5.84, 43.09], [-2.11, 8.66, 43.21], [-2.1, 8.67, 40.25], [-3.09, 5.84, 40.22], [-3.09, 5.84, 37.31], [-2.12, 8.66, 37.31], [-2.12, 8.66, 34.39], [-3.09, 5.84, 34.39], [-3.09, 5.84, 31.47], [-2.12, 8.66, 31.47], [-2.05, 8.78, 28.57], [-2.95, 5.88, 28.58], [-2.72, 6.39, 25.77], [-2.11, 9.2, 25.6]], "relaxed_positions_A": [[-5.84, 10.79, 7.19], [-7.79, 9.81, 7.73], [-5.84, 7.44, 7.73], [-5.84, 12.8, 8.12], [-7.78, 11.84, 8.79], [-7.78, 9.25, 9.88], [-5.84, 8.23, 10.53], [-5.84, 13.53, 10.77], [-7.78, 11.3, 10.93], [-5.84, 10.31, 11.59], [-5.84, 7.77, 12.74], [-11.68, 6.73, 13.47], [-7.78, 12.05, 13.63], [-5.84, 9.86, 13.79], [-7.78, 8.82, 14.52], [-5.84, 13.78, 15.75], [-7.78, 12.73, 16.49], [-5.84, 10.54, 16.64], [-7.78, 8.35, 16.8], [-7.78, 14.82, 17.53], [-7.8, 12.28, 18.77], [-5.86, 11.24, 19.46], [-7.79, 9.04, 19.66], [-7.79, 14.37, 19.84], [-5.83, 13.34, 20.53], [-5.87, 10.73, 21.68], [-7.77, 9.8, 22.53], [-9.67, 7.55, 22.81], [-5.77, 12.82, 22.76], [-7.74, 11.93, 23.44], [-1.95, 10.79, 7.19], [-3.89, 9.81, 7.73], [-1.94, 7.44, 7.73], [-7.78, 5.28, 8.12], [-3.89, 11.84, 8.79], [-3.89, 9.25, 9.88], [-1.95, 8.23, 10.53], [-7.79, 6.01, 10.77], [-3.89, 11.3, 10.93], [-1.94, 10.31, 11.59], [-1.95, 7.77, 12.74], [-7.78, 6.73, 13.47], [-3.89, 12.05, 13.63], [-1.95, 9.86, 13.79], [-3.89, 8.82, 14.52], [-7.78, 6.26, 15.75], [-3.89, 12.73, 16.49], [-1.95, 10.54, 16.64], [-3.89, 8.35, 16.8], [-9.73, 7.3, 17.53], [-3.9, 12.28, 18.75], [-1.94, 11.23, 19.41], [-3.89, 9.04, 19.6], [-9.72, 6.85, 19.82], [-7.78, 5.79, 20.5], [-1.89, 10.68, 21.61], [-3.87, 9.68, 22.31], [-5.84, 7.59, 22.65], [-7.77, 5.26, 22.7], [-3.84, 11.73, 23.16], [-3.89, 3.27, 7.19], [-0.0, 9.81, 7.73], [1.95, 7.44, 7.73], [-3.89, 5.28, 8.12], [-5.84, 4.32, 8.79], [0.0, 9.25, 9.88], [1.95, 8.23, 10.53], [-3.89, 6.01, 10.77], [-5.84, 3.78, 10.93], [-3.89, 2.79, 11.59], [1.95, 7.77, 12.74], [-3.89, 6.73, 13.47], [-5.84, 4.53, 13.63], [-3.89, 2.34, 13.79], [0.0, 8.82, 14.52], [-3.89, 6.26, 15.75], [-5.84, 5.21, 16.49], [-3.89, 3.02, 16.64], [0.0, 8.35, 16.8], [-5.84, 7.3, 17.53], [-5.84, 4.75, 18.74], [-3.91, 3.71, 19.44], [-0.01, 9.01, 19.63], [-5.84, 6.86, 19.82], [-3.91, 5.78, 20.54], [-3.98, 3.18, 21.67], [-0.04, 9.68, 22.43], [-1.98, 7.47, 22.73], [-3.96, 5.23, 22.77], [-5.92, 4.19, 23.47], [-9.73, 10.79, 7.19], [-11.68, 9.81, 7.73], [-9.73, 7.44, 7.73], [3.89, 5.28, 8.12], [1.95, 4.32, 8.79], [-11.67, 9.25, 9.88], [-9.73, 8.23, 10.53], [3.89, 6.01, 10.77], [1.95, 3.78, 10.93], [-9.73, 10.31, 11.59], [-9.73, 7.77, 12.74], [3.89, 6.73, 13.47], [1.95, 4.53, 13.63], [-9.73, 9.86, 13.79], [-11.68, 8.82, 14.52], [3.89, 6.26, 15.75], [1.95, 5.21, 16.49], [-9.73, 10.54, 16.64], [-11.68, 8.35, 16.8], [1.95, 7.3, 17.53], [1.95, 4.75, 18.76], [-9.73, 11.23, 19.49], [-11.66, 9.04, 19.67], [1.93, 6.83, 19.83], [3.88, 5.81, 20.56], [-9.71, 10.75, 21.75], [-11.66, 9.71, 22.51], [-0.04, 0.08, 22.71], [3.9, 5.34, 22.81], [2.0, 4.23, 23.51], [-0.0, 3.27, 7.19], [-1.95, 2.3, 7.73], [-7.78, 14.96, 7.73], [-0.0, 5.28, 8.12], [-1.95, 4.32, 8.79], [-1.94, 1.73, 9.88], [-0.0, 0.71, 10.53], [-0.0, 6.01, 10.77], [-1.94, 3.78, 10.93], [0.0, 2.79, 11.59], [0.0, 0.25, 12.74], [0.0, 6.73, 13.47], [-1.95, 4.53, 13.63], [0.0, 2.34, 13.79], [-1.95, 1.3, 14.52], [0.0, 6.26, 15.75], [-1.95, 5.21, 16.49], [0.0, 3.02, 16.64], [3.89, 8.35, 16.8], [-1.95, 7.3, 17.53], [-1.94, 4.74, 18.76], [0.02, 3.71, 19.48], [-1.96, 1.53, 19.64], [-1.94, 6.81, 19.84], [0.01, 5.78, 20.55], [0.04, 3.19, 21.72], [-1.99, 2.21, 22.36], [1.88, 7.55, 22.8], [-0.0, 5.22, 22.82], [-1.99, 4.25, 23.26], [-5.0, 9.57, 43.34], [-4.03, 12.39, 43.46], [-4.02, 12.4, 40.5], [-5.0, 9.57, 40.46], [-5.0, 9.58, 37.55], [-4.03, 12.39, 37.55], [-4.03, 12.39, 34.63], [-5.0, 9.58, 34.63], [-5.0, 9.58, 31.71], [-4.03, 12.39, 31.71], [-4.11, 12.39, 28.8], [-5.02, 9.58, 28.87], [-5.03, 9.52, 26.05], [-4.68, 12.46, 26.0], [-6.94, 13.33, 43.34], [-11.81, 8.63, 43.46], [-11.8, 8.64, 40.5], [-6.95, 13.33, 40.46], [-6.95, 13.33, 37.55], [-11.81, 8.64, 37.55], [-11.81, 8.64, 34.63], [-6.95, 13.33, 34.63], [-6.95, 13.33, 31.71], [-11.81, 8.64, 31.71], [-11.83, 8.56, 28.74], [-7.11, 13.28, 28.79], [-7.45, 12.68, 25.77], [-11.93, 8.84, 25.73], [-8.89, 7.69, 43.34], [-7.92, 10.51, 43.46], [-7.91, 10.52, 40.5], [-8.9, 7.69, 40.46], [-8.9, 7.7, 37.55], [-7.92, 10.52, 37.55], [-7.92, 10.52, 34.63], [-8.9, 7.7, 34.63], [-8.9, 7.7, 31.71], [-7.92, 10.52, 31.71], [-7.98, 10.41, 28.78], [-8.96, 7.62, 28.76], [-9.4, 7.5, 25.72], [-7.92, 9.85, 25.78], [0.84, 7.69, 43.34], [-4.03, 2.99, 43.46], [-4.02, 3.0, 40.5], [0.83, 7.69, 40.46], [0.83, 7.7, 37.55], [-4.03, 3.0, 37.55], [-4.03, 3.0, 34.63], [0.83, 7.7, 34.63], [0.83, 7.7, 31.71], [-4.03, 3.0, 31.71], [-3.95, 3.05, 28.74], [0.88, 7.76, 28.73], [1.13, 7.69, 25.72], [-3.68, 2.81, 25.72], [-1.1, 2.06, 43.34], [-0.13, 4.87, 43.46], [-0.12, 4.88, 40.5], [-1.11, 2.06, 40.46], [-1.11, 2.06, 37.55], [-0.14, 4.88, 37.55], [-0.14, 4.88, 34.63], [-1.11, 2.06, 34.63], [-1.11, 2.06, 31.71], [-0.14, 4.88, 31.71], [-0.1, 4.92, 28.85], [-1.08, 2.05, 28.83], [-1.03, 1.89, 26.03], [-0.18, 5.12, 25.97], [2.79, 3.93, 43.34], [3.76, 6.75, 43.46], [3.77, 6.76, 40.5], [2.78, 3.94, 40.46], [2.78, 3.94, 37.55], [3.75, 6.76, 37.55], [3.75, 6.76, 34.63], [2.78, 3.94, 34.63], [2.78, 3.94, 31.71], [3.75, 6.76, 31.71], [3.72, 6.72, 28.82], [2.75, 3.89, 28.76], [2.42, 4.01, 25.81], [3.78, 6.55, 25.88], [-6.94, 3.93, 43.34], [-5.97, 6.75, 43.46], [-5.96, 6.76, 40.5], [-6.95, 3.94, 40.46], [-6.95, 3.94, 37.55], [-5.98, 6.76, 37.55], [-5.98, 6.76, 34.63], [-6.95, 3.94, 34.63], [-6.95, 3.94, 31.71], [-5.98, 6.76, 31.71], [-5.95, 6.76, 28.81], [-6.87, 3.99, 28.77], [-6.26, 3.99, 25.79], [-5.48, 6.65, 26.01], [-3.05, 5.81, 43.34], [-2.08, 8.63, 43.46], [-2.07, 8.64, 40.5], [-3.06, 5.81, 40.46], [-3.06, 5.82, 37.55], [-2.08, 8.64, 37.55], [-2.08, 8.64, 34.63], [-3.06, 5.82, 34.63], [-3.06, 5.82, 31.71], [-2.08, 8.64, 31.71], [-2.03, 8.76, 28.78], [-2.93, 5.88, 28.81], [-2.66, 6.39, 25.94], [-2.09, 9.2, 25.82]], "largest_force_eV_per_A": 0.055}, "run_times": ["structure search with the learned potential PET-MAD and D3 (262 atoms): 410 s on 16 vCPUs (AMD EPYC).", "r²SCAN+rVV10 potentials and edges of a bulk crystal in our DFT code, 2 runs (2 to 5 atoms): 4 to 7 s each on 16 vCPUs (AMD EPYC).", "HSE06 band edges of a bulk crystal in our DFT code (5 atoms): 22 s on 16 vCPUs (AMD EPYC).", "HSE06 band edges of a bulk crystal in our DFT code (2 atoms): 5 s on 16 vCPUs (AMD EPYC).", "r²SCAN+rVV10 relaxation of a slab in our DFT code, 3 runs (112 to 262 atoms): 58 to 2,424 s each on 16 vCPUs (Intel Xeon).", "r²SCAN+rVV10 single point of a slab in our DFT code, 3 runs (112 to 262 atoms): 61 to 492 s each on 16 vCPUs (Intel Xeon)."]}